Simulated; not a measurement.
{"property": "wetting of a surface by a metal: the energies of its first pseudomorphic layers", "metal": "Pt", "substrate": "Au(100)", "series": ["Whole layers on Au(100), by the metal", "Whole layers of Pt, by the substrate"], "slab": "The slab was cut from the bulk crystal, and its lowest 2 atoms are held. Its cell has 9 atoms.", "method": "Plane-wave PAW DFT, with a dipole correction, a 17×17 k-mesh and 0.15 eV of Gaussian smearing, from which the energies are extrapolated to none. r²SCAN+rVV10 (cutoff 570 eV) chose the structures. PBEsol (420 eV), rev-vdW-DF2 (420 eV) and RPBE (420 eV) relaxed those again wherever they give a value, with no wider search. Each of these has its own lattice constant. In the DFT code each final energy had a search for lower electronic states with collinear spins, which doesn't try every magnetic order. There is no spin–orbit, zero-point or thermal term, and no vibrations were calculated. The free atom is in each method's lowest state, which needn't be the real atom's.", "search": "Each layer has one atom in the face's smallest cell. It was relaxed from each deep hollow of the best stack so far. Each method then relaxed the best again from a shifted start with no symmetry, while the other places may be saddles. The buried layer began as the first, with its atom and the substrate's top one swapped. The face's smallest cell allows nothing with a longer period, such as a slightly denser or looser layer, a dislocation, a ripple, or an alloy or antiferromagnetic order within a layer, any of which could lie lower. The clean face is unreconstructed too, which favours wetting where the real one reconstructs.", "definitions": "A layer's energy is the best stack's with it less the best without it, for each atom, over the unstrained bulk metal. If the first is negative, a whole layer is lower than large islands on this bare surface, so the metal wets it in equilibrium. If it's positive, this pseudomorphic layer alone doesn't wet.", "known_errors": "This method missed our own mark against measurements. In r²SCAN+rVV10 the first layer's sign gave the observed growth in 29 of 35 pairs, and wrongly said 'wets' in 1 and 'does not wet' in 5, while guessing that metals alone are wetted gets 29. Most of the latter misses are cobalt's. Real growth needn't be in equilibrium, and no nitride or carbide was among those pairs. On twelve of their own faces, metals' layers, which should be zero, were within 0.04 eV of it (about 1% of their cohesive energies). The smallest cell can hold a layer that isn't stable. Growing a stack layer by layer can miss a lower one. ", "doubts": ["Some of these results are doubtful; see the notes after them."], "layers'_energies_over_the_bulk_metal_eV": {"layer 1": {"r²SCAN+rVV10": 0.74, "PBEsol": 0.75, "rev-vdW-DF2": 0.72, "RPBE": 0.71}, "layer 2": {"r²SCAN+rVV10": 0.02, "PBEsol": 0.02, "rev-vdW-DF2": 0.03, "RPBE": 0.02}, "layer 3": {"r²SCAN+rVV10": -0.01, "PBEsol": -0.02, "rev-vdW-DF2": -0.02, "RPBE": -0.01}}, "agreement_on_the_sign": {"layer 1": "all 4 methods agree", "layer 2": "too close to tell, as a value is within 0.04 eV of zero", "layer 3": "too close to tell, as a value is within 0.04 eV of zero"}, "first_layer's_change_of_the_surface_energy_J_per_m2": {"r²SCAN+rVV10": 1.42, "PBEsol": 1.44, "rev-vdW-DF2": 1.36, "RPBE": 1.3}, "first_layer's_binding_against_free_atoms_eV": {"r²SCAN+rVV10": 5.37, "PBEsol": 5.66, "rev-vdW-DF2": 5.18, "RPBE": 4.12}, "first_layer_buried_under_the_substrate's_top_layer_over_lying_on_it_eV": {"r²SCAN+rVV10": -0.54, "PBEsol": -0.55, "rev-vdW-DF2": -0.52, "RPBE": -0.52}, "free_atom's_unpaired_electrons": {"r²SCAN+rVV10": 2.0, "PBEsol": 2.0, "rev-vdW-DF2": 2.0, "RPBE": 2.0}, "bulk_metal_cohesive_energy_eV": {"r²SCAN+rVV10": 6.11, "PBEsol": 6.41, "rev-vdW-DF2": 5.9, "RPBE": 4.83}, "in_r²SCAN+rVV10": {"surface_cell_ang": [[2.9, 0.0], [0.0, 2.9]], "bulk_metal": "fcc, with a = 3.926 Å", "principal_strains_of_the_layers_percent": {"against its own fcc (100)": [4.5, 4.5]}, "clean_slab": {"work_function_eV": 5.17}, "with 1 layer": {"neighbours_beneath_from_the_first_layer_up": ["4 Au at 2.80 Å, and straight above Au at a depth of 3.95 Å"], "bader_charges_from_the_first_layer_up_e": [-0.09], "Hirshfeld_moments_from_the_first_layer_up_muB": [0.0], "top_layer's_d_band_centre_within_-10_to_8_eV_of_the_Fermi_level_eV": -1.57, "work_function_eV": 5.89, "atoms_ang": ["Au 0.000 0.000 2.000", "Au 1.450 1.450 4.050", "Au 0.000 0.000 6.100", "Au 1.450 1.450 8.157", "Au 0.000 0.000 10.211", "Au 1.450 1.450 12.267", "Au 0.000 0.000 14.323", "Au 1.450 1.450 16.372", "Au 0.000 0.000 18.404", "Pt 1.450 1.450 20.317"]}, "with 2 layers": {"neighbours_beneath_from_the_first_layer_up": ["4 Au at 2.84 Å, and straight above Au at a depth of 4.00 Å", "4 Pt at 2.71 Å, and straight above Au at a depth of 3.73 Å"], "bader_charges_from_the_first_layer_up_e": [0.03, -0.04], "Hirshfeld_moments_from_the_first_layer_up_muB": [0.35, 0.44], "top_layer's_d_band_centre_within_-10_to_8_eV_of_the_Fermi_level_eV": -2.16, "work_function_eV": 5.8, "atoms_ang": ["Au 0.000 0.000 2.000", "Au 1.450 1.450 4.050", "Au 0.000 0.000 6.100", "Au 1.450 1.450 8.154", "Au 0.000 0.000 10.208", "Au 1.450 1.450 12.261", "Au 0.000 0.000 14.313", "Au 1.450 1.450 16.364", "Au 0.000 0.000 18.407", "Pt 1.450 1.450 20.367", "Pt 2.900 2.900 22.135"]}, "with 3 layers": {"neighbours_beneath_from_the_first_layer_up": ["4 Au at 2.84 Å, and straight above Au at a depth of 4.00 Å", "4 Pt at 2.74 Å, and straight above Au at a depth of 3.78 Å", "4 Pt at 2.71 Å, and straight above Pt at a depth of 3.59 Å"], "bader_charges_from_the_first_layer_up_e": [-0.04, 0.09, -0.06], "Hirshfeld_moments_from_the_first_layer_up_muB": [0.24, 0.34, 0.33], "top_layer's_d_band_centre_within_-10_to_8_eV_of_the_Fermi_level_eV": -2.17, "work_function_eV": 5.73, "atoms_ang": ["Au 0.000 0.000 2.000", "Au 1.450 1.450 4.050", "Au 0.000 0.000 6.099", "Au 1.450 1.450 8.152", "Au 0.000 0.000 10.204", "Au 1.450 1.450 12.256", "Au 0.000 0.000 14.308", "Au 1.450 1.450 16.356", "Au 0.001 0.001 18.398", "Pt 1.450 1.450 20.358", "Pt 2.900 2.900 22.182", "Pt 4.350 4.350 23.950"]}, "with the buried layer": {"top_atoms_ang": ["Au 0.000 0.000 14.308", "Au 1.450 1.450 16.341", "Pt 0.000 0.000 18.278", "Au 1.450 1.450 20.200"]}}, "notes_on_the_results": {"doubts": ["The program questioned the state or energy of the free atom in PBEsol (fractionally_occupied_shell) and the free atom in rev-vdW-DF2 (fractionally_occupied_shell)."]}, "run_times": ["r²SCAN+rVV10 relaxation of a bulk metal in the DFT code, 2 runs (1 atoms): 8 to 10 s each on 8 vCPUs (AMD EPYC).", "r²SCAN+rVV10 relaxation of a clean slab (9 atoms): 78 s on 16 vCPUs (AMD EPYC).", "r²SCAN+rVV10 relaxation of whole layers, with the search for lower states, in the DFT code, 4 runs (10 to 12 atoms): 129 to 503 s each on 8 vCPUs (AMD EPYC).", "r²SCAN+rVV10 relaxation of whole layers from a shifted start, with no symmetry, in the DFT code, 8 runs (10 to 12 atoms): 104 to 642 s each on 8 vCPUs (AMD EPYC).", "PBEsol relaxation of a bulk metal in the DFT code, 2 runs (1 atoms): 7 s each on 8 vCPUs (AMD EPYC).", "PBEsol relaxation of a clean slab (9 atoms): 11 s on 16 vCPUs (AMD EPYC).", "PBEsol relaxation of whole layers, with the search for lower states, in the DFT code, 4 runs (10 to 12 atoms): 50 to 136 s each on 8 vCPUs (AMD EPYC).", "PBEsol relaxation of whole layers from a shifted start, with no symmetry, in the DFT code, 4 runs (10 to 12 atoms): 57 to 262 s each on 8 vCPUs (AMD EPYC).", "rev-vdW-DF2 relaxation of a bulk metal in the DFT code, 2 runs (1 atoms): 7 to 9 s each on 8 vCPUs (AMD EPYC).", "rev-vdW-DF2 relaxation of a clean slab (9 atoms): 9 s on 16 vCPUs (AMD EPYC).", "rev-vdW-DF2 relaxation of whole layers, with the search for lower states, in the DFT code, 4 runs (10 to 12 atoms): 52 to 222 s each on 8 vCPUs (AMD EPYC).", "rev-vdW-DF2 relaxation of whole layers from a shifted start, with no symmetry, in the DFT code, 4 runs (10 to 12 atoms): 45 to 86 s each on 8 vCPUs (AMD EPYC).", "RPBE relaxation of a bulk metal in the DFT code, 2 runs (1 atoms): 7 to 8 s each on 8 vCPUs (AMD EPYC).", "RPBE relaxation of a clean slab (9 atoms): 8 s on 16 vCPUs (AMD EPYC).", "RPBE relaxation of whole layers, with the search for lower states, in the DFT code, 4 runs (10 to 12 atoms): 55 to 236 s each on 8 vCPUs (AMD EPYC).", "RPBE relaxation of whole layers from a shifted start, with no symmetry, in the DFT code, 4 runs (10 to 12 atoms): 53 to 231 s each on 8 vCPUs (AMD EPYC).", "r²SCAN+rVV10 single point of a clean slab, with the search for lower states, in the DFT code (9 atoms): 104 s on 16 vCPUs (AMD EPYC).", "r²SCAN+rVV10 states of a free atom in the DFT code (1 atoms): 323 s on 8 vCPUs (AMD EPYC).", "PBEsol single point of a clean slab, with the search for lower states, in the DFT code (9 atoms): 38 s on 16 vCPUs (AMD EPYC).", "PBEsol states of a free atom in the DFT code (1 atoms): 16 s on 8 vCPUs (AMD EPYC).", "rev-vdW-DF2 single point of a clean slab, with the search for lower states, in the DFT code (9 atoms): 39 s on 16 vCPUs (AMD EPYC).", "rev-vdW-DF2 states of a free atom in the DFT code (1 atoms): 41 s on 8 vCPUs (AMD EPYC).", "RPBE single point of a clean slab, with the search for lower states, in the DFT code (9 atoms): 40 s on 16 vCPUs (AMD EPYC).", "RPBE states of a free atom in the DFT code (1 atoms): 24 s on 8 vCPUs (AMD EPYC)."]}